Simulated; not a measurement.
{"series": "Adsorption of compounds of W on bare C54-TiSi₂(001)", "what_changes": "the ligands", "about": "These values are gathered from the members' own records, and the series may have further members that aren't given here. A pair of members is compared in the methods that have both. The methods disagree on it if two put it in opposite orders, each by more than any stated margin, and it's otherwise too close to tell if one is within that margin. Signs are counted likewise. A percentage is null where the mean size is within the margin. Agreement between methods doesn't show that they're right.", "quantities": [{"quantity": "adsorption energy, in eV", "methods_and_checks": ["Plane-wave PAW DFT, with one adsorbate in a periodic slab's cell. A learned potential proposed the poses, r²SCAN+rVV10 relaxed the best, and the other functionals took its lowest structure, which they relaxed again on metals and left as it was elsewhere, so another form may be lower in them. Each value is for the lowest structure found in which the adsorbate stays whole, counted from the clean slab and the free adsorbate, and is negative for binding. A member that reacted in every start, or in effect in its lowest structure, is missing. Reactions weren't searched for and no barrier was calculated, so a member with no remark on a lower product may be only metastable too. Members can also differ in their cell, as each one's coverage shows, and unlike surfaces in their slab's thickness and in how fully they're ended."], "members": [{"member": "WOCl4", "note": "0.6 per nm²; O bonded to the surface's Ti at 1.86 Å; counted from a metastable form of the clean slab; its class is unchecked against measurements", "r²SCAN+rVV10": -5.96, "rev-vdW-DF2": -5.62, "optB88-vdW": -5.63}, {"member": "WCl5", "note": "0.6 per nm²; Cl bonded to the surface's Ti at 2.35 Å; counted from a metastable form of the clean slab; the search also met a lower product of a reaction, at -7.42 eV in r²SCAN+rVV10; its class is unchecked against measurements", "r²SCAN+rVV10": -6.76, "rev-vdW-DF2": -6.45, "optB88-vdW": -6.43}, {"member": "WF6", "note": "0.6 per nm²; W bonded to the surface's Ti at 2.75 Å; counted from a metastable form of the clean slab; the search also met a lower product of a reaction, at -5.18 eV in r²SCAN+rVV10; its class is unchecked against measurements", "r²SCAN+rVV10": -3.15, "rev-vdW-DF2": -2.84, "optB88-vdW": -2.98}, {"member": "WCl6", "note": "0.6 per nm²; Cl bonded to the surface's Ti at 2.38 Å; counted from a metastable form of the clean slab; the search also met a lower product of a reaction, at -8.89 eV in r²SCAN+rVV10; its class is unchecked against measurements", "r²SCAN+rVV10": -4.36, "rev-vdW-DF2": -3.83, "optB88-vdW": -3.99}, {"member": "W(CO)6", "note": "0.6 per nm²; C bonded to the surface's Ti at 2.12 Å; counted from a metastable form of the clean slab; the search also met a lower product of a reaction, at -4.35 eV in r²SCAN+rVV10; its class is unchecked against measurements; its own record has a doubt", "r²SCAN+rVV10": -3.35, "rev-vdW-DF2": -3.05}, {"member": "W(NtBu)2(NMe2)2", "note": "0.6 per nm²; N bonded to the surface's Ti at 1.90 Å, with 1 W–N bond much stretched, with 2 Si–Si and 2 Si–Ti bonds of the slab opened; counted from a metastable form of the clean slab; its class is unchecked against measurements; its own record has a doubt", "r²SCAN+rVV10": -3.51, "rev-vdW-DF2": -3.29}], "agreement": {"margin": 0.05, "all methods": {"on_each_member's_sign": {"agree": 6, "disagree": 0}, "on_each_pair's_order": {"agree": 15, "disagree": 0}}, "rev-vdW-DF2 against r²SCAN+rVV10": {"on_each_member's_sign": {"agree": 6, "disagree": 0}, "on_each_pair's_order": {"agree": 15, "disagree": 0}, "mean_difference": 0.335, "mean_absolute_difference_as_percent_of_the_mean_size": 7.4, "mean_absolute_difference_in_changes_between_members_as_percent_of_their_mean_size": 6.2}, "optB88-vdW against r²SCAN+rVV10": {"on_each_member's_sign": {"agree": 4, "disagree": 0}, "on_each_pair's_order": {"agree": 6, "disagree": 0}, "mean_difference": 0.3, "mean_absolute_difference_as_percent_of_the_mean_size": 5.9, "mean_absolute_difference_in_changes_between_members_as_percent_of_their_mean_size": 4.8}}}]}